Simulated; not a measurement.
{"material": "P6₃/mmc Hf(10-11) on F-43m SiC(110)", "family": "metals on semiconductors and insulators", "design": {"substrate": "SiC", "film": "Hf", "fit": 1}, "method": "One abrupt interface between two stoichiometric slabs in vacuum, at 0 K, with the film strained to the substrate. Each crystal was relaxed beforehand in r²SCAN+rVV10 in VASP. The learned potential PET-MAD ranked its faces and endings, and with D3 chose the arrangement, and but for a ferromagnet set the film's thinning and inner displacements and each slab's far face, which DFT holds as they are. r²SCAN+rVV10 in our DFT code (PAW, 480 eV, dipole correction) relaxed up to 6 Å on each side of the interface, and the same atoms of each slab alone, for up to three pairs of endings. The values are those of the pair with the highest work of separation less what its two cuts cost in the potential. Band edges are those of the unstrained bulk crystals in HSE06, plus any spin–orbit shift from r²SCAN in VASP, lined up by the atoms' potentials in each slab's middle, and followed to the interface along any field there.", "check_against_measurements": {"summary": "The barriers were compared with published measurements on 249 pairs, whatever face was measured and with a pair's two barriers related by its measured gap, and were 0.45 eV off for electrons and 0.53 for holes (root mean square), with the largest misses on wide gaps. Their differences between two substrates under one metal beat predicting none, though for electrons only narrowly without the gaps of over 5 eV, but those between two metals on one substrate didn't: they were 0.44 eV off against 0.38, though 70% of those measured at 0.2 eV or more had the right sign. The works were compared with those of 62 pairs, mostly from liquid drops on ceramics or glass and then raised by 28% (the median by which the solid metals' calculated surface energies exceed their liquids' measured surface tensions), and were 0.76 J/m² too high on average, most of all on nitrides, SiC and diamond, and their differences were worse than predicting none (1.04 against 0.54 J/m²). The dipole is unchecked. Where two metals' barriers were calculated to differ by 0.65 eV or more, the measured difference was typically a third of that, so a ranking of metals is the calculation's, and may not hold in real contacts. The 25 electron barriers that were calculated at 0.6 eV or less, with 1.5 eV or more for holes, were 0.5 eV too low on average. About a fifth of the library was added after this comparison: most of its magnets, ordered alloys and semimetals, every crystal of over 24 atoms, and those with Pr, Nd or a noble gas. Eleven electron barriers with those metals, seven of them Cr's, were then 0.77 eV off, or 0.43 without Cr on BN, which was 2.2 eV too low. Three more were stopped unfinished.", "properties": {"electron barrier": {"bar": "missed, with an error in a change of substrate of 0.63 eV, against a bar of 0.40 and 1.31 for predicting no change", "least_change_taken_as_resolved": "0.65 eV"}, "hole barrier": {"bar": "missed, with an error in a change of substrate of 0.80 eV, against a bar of 0.40 and 1.71 for predicting no change", "least_change_taken_as_resolved": "0.8 eV"}}, "failed": {"a barrier's change between two metals on one substrate": "an error of 0.44 eV, against a bar of 0.40 and 0.38 for predicting no change", "work of separation": "an error in a change of 1.04 J/m², against a bar of 0.45 and 0.54 for predicting no change"}}, "known_limit": "Against measurements of liquid metals on crystals with a gap, this method's works of separation did worse than predicting no change. They are those of ideal, clean faces, and can be many times the measured ones, above all on diamond, SiC and nitrides. Our DFT code often warns that a k-mesh, which is shifted off Γ, lacks the crystal's symmetry. For 107 bulk crystals with that warning, the HSE06 gaps were within 0.1 eV of VASP's. Its effect on the slabs is untested.", "warnings": ["Nothing tests whether the two crystals would react, or whether this interface could be grown. Other faces, endings or oxygen contents can give very different values."], "caution": "Some of these results are doubtful; see the notes after them.", "substrate": {"formula": "SiC", "space_group": "F-43m", "lattice_lengths_A": [4.35, 4.35, 4.35], "face": "(110)", "cells_in_the_ending": 1, "outer_planes_before_relaxing": "SiC, SiC at 1.5 Å", "hse06_gap_eV": 2.22, "spin_orbit_coupling_included": false, "bare_ionisation_energy_eV": 6.72, "bare_electron_affinity_eV": 4.5}, "film": {"formula": "Hf", "space_group": "P6_3/mmc", "lattice_lengths_A": [3.183, 3.183, 5.022], "face": "(10-11)", "cells_in_the_ending": 1, "outer_planes_before_relaxing": "Hf, Hf at 0.4 Å, Hf at 2.4 Å, Hf at 2.8 Å", "bare_work_function_eV": 3.94}, "fit": "5 cells of Hf(10-11) on 7 of SiC(110), with [1-10-1] along [1-11], in 93.7 Å² and 218 atoms; the film is strained by +2.4% and +0.3% in the plane and −1.0% along its normal", "values": {"electron_barrier_eV": 0.72, "hole_barrier_eV": 1.51, "work_of_separation_J_per_m2": 4.37, "shortest_distance_across_A": 2.16, "interface_dipole_eV": -1.27}, "standard_errors": {}, "definitions": {"electron_barrier_eV": "The substrate's conduction edge less the Fermi level.", "hole_barrier_eV": "The Fermi level less the substrate's valence edge.", "work_of_separation_J_per_m2": "The energy to part the interface into two relaxed slabs, with the film still strained.", "shortest_distance_across_A": "The shortest distance between an atom of the substrate and one of the film.", "interface_dipole_eV": "How far joining raises the film's levels against the substrate's, from where a common vacuum level puts them."}, "search": ["the learned potential PET-MAD, with D3's dispersion, relaxed 32 placings, and has a work of separation of 4.34 J/m² for this one", "SiC ends, before relaxing and in one cell of its face, in SiC, SiC at 1.5 Å", "Hf ends, before relaxing and in one cell of its face, in Hf, Hf at 0.4 Å, Hf at 2.4 Å, Hf at 2.8 Å"], "other_endings": [], "bonding": "shortest distance across 2.16 Å (Hf–C, the film's atom first); contacts within 1.17 times their covalent radii and 0.7 Å of both atoms' shortest: Hf–C 10.7 per nm² at 2.16–2.56 Å, Hf–Si 16.0 per nm² at 2.61–3.15 Å", "structure": {"cell_A": [[-6.152, 4.35, 0.0], [-9.228, -8.701, 0.0], [0.0, 0.0, 43.2]], "symbols": "Si C Si C Si C Si C Si C Si C Si C Si C Si C Si C Si C Si C Si C Si C Si C Si C Si C Si C Si C Si C Si C Si C Si C Si C Si C Si C Si C Si C Si C Si C Si C Si C Si C Si C Si C Si C Si C Si C Si C Si C Si C Si C Si C Si C Si C Si C Si C Si C Si C Si C Si C Si C Si C Si C Si C Si C Si C Si C Si C Si C Si C Si C Si C Si C Si C Si C Si C Si C Si C Si C Si C Si C Si C Si C Si C Si C Si C Si C Si C Si C Si C Si C Si C Si C Hf Hf Hf Hf Hf Hf Hf Hf Hf Hf Hf Hf Hf Hf Hf Hf Hf Hf Hf Hf Hf Hf Hf Hf Hf Hf Hf Hf Hf Hf Hf Hf Hf Hf Hf Hf Hf Hf Hf Hf Hf Hf Hf Hf Hf Hf Hf Hf Hf Hf", "substrate_atoms": 168, "positions_from_the_learned_potential_A": [[-10.77, -2.4, 7.53], [-12.31, -3.22, 7.29], [-12.31, -4.35, 8.76], [-10.77, -1.06, 8.8], [-10.77, -2.18, 10.37], [-12.31, -3.27, 10.34], [-12.31, -4.35, 11.88], [-10.77, -1.08, 11.88], [-10.77, -2.18, 13.42], [-12.3, -3.26, 13.42], [-12.3, -4.35, 14.96], [-10.77, -1.09, 14.96], [-10.77, -2.18, 16.5], [-12.3, -3.26, 16.5], [-12.3, -4.35, 18.03], [-10.77, -1.09, 18.03], [-10.77, -2.17, 19.57], [-12.31, -3.26, 19.56], [-12.3, -4.34, 21.1], [-10.77, -1.08, 21.11], [-10.77, -2.15, 22.68], [-12.3, -3.23, 22.61], [-12.28, -4.31, 24.16], [-10.75, -1.13, 24.25], [-7.69, -2.4, 7.53], [-9.23, -3.22, 7.29], [-9.23, -4.35, 8.76], [-7.69, -1.06, 8.8], [-7.69, -2.18, 10.37], [-9.23, -3.27, 10.34], [-9.23, -4.35, 11.88], [-7.69, -1.08, 11.88], [-7.69, -2.18, 13.42], [-9.23, -3.26, 13.42], [-9.23, -4.35, 14.96], [-7.69, -1.09, 14.96], [-7.69, -2.18, 16.5], [-9.23, -3.26, 16.5], [-9.23, -4.35, 18.03], [-7.69, -1.09, 18.03], [-7.69, -2.17, 19.57], [-9.23, -3.26, 19.56], [-9.23, -4.35, 21.09], [-7.68, -1.08, 21.1], [-7.67, -2.15, 22.64], [-9.21, -3.21, 22.61], [-9.22, -4.32, 24.1], [-7.65, -1.07, 24.17], [-7.69, 1.95, 7.53], [-9.23, 1.13, 7.29], [-9.23, 0.0, 8.76], [-1.54, -1.06, 8.8], [-7.69, 2.17, 10.37], [-9.23, 1.08, 10.34], [-9.23, 0.0, 11.88], [-1.54, -1.08, 11.88], [-7.69, 2.18, 13.42], [-9.23, 1.09, 13.42], [-9.23, 0.0, 14.96], [-1.54, -1.09, 14.96], [-7.69, 2.18, 16.5], [-9.23, 1.09, 16.5], [-9.23, 0.0, 18.03], [-1.54, -1.09, 18.03], [-7.69, 2.18, 19.58], [-9.23, 1.09, 19.56], [-9.22, -0.01, 21.08], [-1.54, -1.09, 21.14], [-7.69, 2.16, 22.7], [-9.22, 1.08, 22.59], [-9.2, -0.06, 24.08], [-1.55, -1.18, 24.3], [-4.62, -2.4, 7.53], [-6.15, -3.22, 7.29], [-6.15, -4.35, 8.76], [-4.62, -1.06, 8.8], [-4.62, -2.18, 10.37], [-6.15, -3.27, 10.34], [-6.15, -4.35, 11.88], [-4.62, -1.08, 11.88], [-4.61, -2.18, 13.42], [-6.15, -3.26, 13.42], [-6.15, -4.35, 14.96], [-4.61, -1.09, 14.96], [-4.61, -2.18, 16.5], [-6.15, -3.26, 16.5], [-6.15, -4.35, 18.03], [-4.61, -1.09, 18.03], [-4.61, -2.18, 19.57], [-6.15, -3.26, 19.56], [-6.16, -4.36, 21.08], [-4.61, -1.1, 21.11], [-4.61, -2.22, 22.64], [-6.16, -3.27, 22.6], [-6.16, -4.42, 24.07], [-4.62, -1.23, 24.18], [-4.62, 1.95, 7.53], [-6.15, 1.13, 7.29], [-6.15, 0.0, 8.76], [-13.84, -5.41, 8.8], [-4.62, 2.17, 10.37], [-6.15, 1.08, 10.34], [-6.15, 0.0, 11.88], [-13.84, -5.43, 11.88], [-4.61, 2.18, 13.42], [-6.15, 1.09, 13.42], [-6.15, 0.0, 14.96], [-13.84, -5.44, 14.96], [-4.61, 2.18, 16.5], [-6.15, 1.09, 16.5], [-6.15, 0.0, 18.03], [-13.84, -5.44, 18.03], [-4.61, 2.18, 19.58], [-6.15, 1.1, 19.57], [-6.14, 0.01, 21.1], [-13.84, -5.43, 21.13], [-4.61, 2.22, 22.7], [-6.12, 1.11, 22.64], [-6.08, -0.06, 24.11], [-13.84, -5.35, 24.24], [-10.77, -6.75, 7.53], [-3.08, 1.13, 7.29], [-3.08, 0.0, 8.76], [-10.77, -5.41, 8.8], [-10.77, -6.53, 10.37], [-3.08, 1.08, 10.34], [-3.08, 0.0, 11.88], [-10.77, -5.43, 11.88], [-10.77, -6.53, 13.42], [-3.08, 1.09, 13.42], [-3.08, -0.0, 14.96], [-10.77, -5.44, 14.96], [-10.77, -6.53, 16.5], [-3.08, 1.09, 16.5], [-3.08, 0.0, 18.03], [-10.77, -5.44, 18.03], [-10.77, -6.53, 19.56], [-3.08, 1.08, 19.58], [-3.08, -0.0, 21.12], [-10.77, -5.44, 21.09], [-10.78, -6.53, 22.62], [-3.09, 1.09, 22.68], [-3.12, -0.11, 24.17], [-10.77, -5.38, 24.06], [-7.69, -6.75, 7.53], [-9.23, -7.57, 7.29], [-9.23, -8.7, 8.76], [-7.69, -5.41, 8.8], [-7.69, -6.53, 10.37], [-9.23, -7.62, 10.34], [-9.23, -8.7, 11.88], [-7.69, -5.43, 11.88], [-7.69, -6.53, 13.42], [-9.23, -7.61, 13.42], [-15.38, -4.35, 14.96], [-7.69, -5.44, 14.96], [-7.69, -6.53, 16.5], [-9.23, -7.61, 16.5], [-6.15, 4.35, 18.03], [-7.69, -5.44, 18.03], [-7.7, -6.53, 19.56], [-9.23, -7.62, 19.57], [-6.16, 4.34, 21.1], [-7.7, -5.44, 21.1], [-7.71, -6.54, 22.63], [-9.26, -7.62, 22.62], [-0.06, -0.02, 24.15], [-7.72, -5.49, 24.14], [-3.1, -0.94, 35.91], [-8.42, 0.28, 35.54], [-7.36, 2.58, 33.69], [-6.55, -0.5, 33.21], [-8.55, 0.83, 31.23], [-1.58, -0.49, 30.82], [-6.68, -0.07, 28.76], [-2.84, -2.24, 28.44], [-1.64, -0.18, 26.45], [-7.59, 1.18, 26.01], [-6.17, 4.28, 35.91], [-5.34, 1.15, 35.54], [-13.52, -5.25, 33.69], [-3.47, 0.37, 33.21], [-5.48, 1.7, 31.23], [-13.89, -3.97, 30.82], [-3.55, 0.81, 28.81], [-5.88, 2.92, 28.42], [-13.9, -3.66, 26.31], [-4.31, 2.0, 26.03], [-12.33, -3.55, 35.91], [-11.49, -6.68, 35.54], [-10.44, -4.38, 33.69], [-9.62, -7.46, 33.21], [-11.63, -6.14, 31.23], [-10.81, -3.1, 30.82], [-9.65, -7.01, 28.81], [-12.04, -4.88, 28.41], [-10.85, -2.74, 26.24], [-10.42, -6.01, 26.08], [-9.25, -2.68, 35.91], [-8.42, -5.81, 35.54], [-7.36, -3.51, 33.69], [-12.7, -2.24, 33.21], [-8.55, -5.27, 31.23], [-7.73, -2.23, 30.82], [-6.57, -6.19, 28.75], [-8.97, -3.9, 28.57], [-7.77, -1.95, 26.22], [-7.62, -4.92, 26.25], [-6.17, -1.81, 35.91], [-5.34, -4.94, 35.54], [-4.29, -2.64, 33.69], [-9.62, -1.37, 33.21], [-5.48, -4.4, 31.23], [-4.66, -1.36, 30.82], [-9.71, -0.94, 28.7], [-5.92, -3.05, 28.53], [-4.74, -0.91, 26.39], [-4.59, -3.99, 26.18]], "relaxed_positions_A": [[-10.77, -2.4, 7.53], [-12.31, -3.22, 7.29], [-12.31, -4.35, 8.76], [-10.77, -1.06, 8.8], [-10.77, -2.18, 10.37], [-12.31, -3.27, 10.34], [-12.31, -4.35, 11.88], [-10.77, -1.08, 11.88], [-10.77, -2.18, 13.42], [-12.3, -3.26, 13.42], [-12.3, -4.35, 14.96], [-10.77, -1.09, 14.96], [-10.77, -2.18, 16.5], [-12.3, -3.26, 16.5], [-12.3, -4.35, 18.03], [-10.77, -1.09, 18.03], [-10.77, -2.18, 19.57], [-12.31, -3.26, 19.56], [-12.3, -4.33, 21.1], [-10.76, -1.08, 21.11], [-10.76, -2.14, 22.68], [-12.29, -3.22, 22.61], [-12.23, -4.25, 24.17], [-10.74, -1.1, 24.29], [-7.69, -2.4, 7.53], [-9.23, -3.22, 7.29], [-9.23, -4.35, 8.76], [-7.69, -1.06, 8.8], [-7.69, -2.18, 10.37], [-9.23, -3.27, 10.34], [-9.23, -4.35, 11.88], [-7.69, -1.08, 11.88], [-7.69, -2.18, 13.42], [-9.23, -3.26, 13.42], [-9.23, -4.35, 14.96], [-7.69, -1.09, 14.96], [-7.69, -2.18, 16.5], [-9.23, -3.26, 16.5], [-9.23, -4.35, 18.03], [-7.69, -1.09, 18.03], [-7.69, -2.18, 19.57], [-9.23, -3.26, 19.57], [-9.24, -4.35, 21.11], [-7.67, -1.08, 21.1], [-7.67, -2.17, 22.64], [-9.22, -3.22, 22.62], [-9.21, -4.29, 24.15], [-7.66, -1.1, 24.18], [-7.69, 1.95, 7.53], [-9.23, 1.13, 7.29], [-9.23, 0.0, 8.76], [-1.54, -1.06, 8.8], [-7.69, 2.17, 10.37], [-9.23, 1.08, 10.34], [-9.23, 0.0, 11.88], [-1.54, -1.08, 11.88], [-7.69, 2.18, 13.42], [-9.23, 1.09, 13.42], [-9.23, 0.0, 14.96], [-1.54, -1.09, 14.96], [-7.69, 2.18, 16.5], [-9.23, 1.09, 16.5], [-9.23, 0.0, 18.03], [-1.54, -1.09, 18.03], [-7.69, 2.18, 19.59], [-9.23, 1.09, 19.56], [-9.22, -0.0, 21.08], [-1.54, -1.09, 21.15], [-7.69, 2.17, 22.71], [-9.21, 1.08, 22.6], [-9.17, -0.06, 24.09], [-1.56, -1.17, 24.32], [-4.62, -2.4, 7.53], [-6.15, -3.22, 7.29], [-6.15, -4.35, 8.76], [-4.62, -1.06, 8.8], [-4.62, -2.18, 10.37], [-6.15, -3.27, 10.34], [-6.15, -4.35, 11.88], [-4.62, -1.08, 11.88], [-4.61, -2.18, 13.42], [-6.15, -3.26, 13.42], [-6.15, -4.35, 14.96], [-4.61, -1.09, 14.96], [-4.61, -2.18, 16.5], [-6.15, -3.26, 16.5], [-6.15, -4.35, 18.03], [-4.61, -1.09, 18.03], [-4.61, -2.17, 19.58], [-6.15, -3.26, 19.56], [-6.16, -4.36, 21.08], [-4.61, -1.1, 21.13], [-4.61, -2.22, 22.66], [-6.16, -3.28, 22.61], [-6.16, -4.43, 24.08], [-4.63, -1.25, 24.24], [-4.62, 1.95, 7.53], [-6.15, 1.13, 7.29], [-6.15, 0.0, 8.76], [-13.84, -5.41, 8.8], [-4.62, 2.17, 10.37], [-6.15, 1.08, 10.34], [-6.15, 0.0, 11.88], [-13.84, -5.43, 11.88], [-4.61, 2.18, 13.42], [-6.15, 1.09, 13.42], [-6.15, 0.0, 14.96], [-13.84, -5.44, 14.96], [-4.61, 2.18, 16.5], [-6.15, 1.09, 16.5], [-6.15, 0.0, 18.03], [-13.84, -5.44, 18.03], [-4.61, 2.18, 19.59], [-6.15, 1.09, 19.58], [-6.14, 0.01, 21.11], [-13.84, -5.43, 21.14], [-4.6, 2.24, 22.73], [-6.12, 1.12, 22.66], [-6.1, -0.07, 24.12], [-13.82, -5.31, 24.3], [-10.77, -6.75, 7.53], [-3.08, 1.13, 7.29], [-3.08, 0.0, 8.76], [-10.77, -5.41, 8.8], [-10.77, -6.53, 10.37], [-3.08, 1.08, 10.34], [-3.08, 0.0, 11.88], [-10.77, -5.43, 11.88], [-10.77, -6.53, 13.42], [-3.08, 1.09, 13.42], [-3.08, 0.0, 14.96], [-10.77, -5.44, 14.96], [-10.77, -6.53, 16.5], [-3.08, 1.09, 16.5], [-3.08, 0.0, 18.03], [-10.77, -5.44, 18.03], [-10.77, -6.53, 19.57], [-3.08, 1.08, 19.59], [-3.09, 0.0, 21.14], [-10.78, -5.44, 21.1], [-10.78, -6.52, 22.66], [-3.1, 1.1, 22.7], [-3.13, -0.1, 24.18], [-10.76, -5.39, 24.12], [-7.69, -6.75, 7.53], [-9.23, -7.57, 7.29], [-9.23, -8.7, 8.76], [-7.69, -5.41, 8.8], [-7.69, -6.53, 10.37], [-9.23, -7.62, 10.34], [-9.23, -8.7, 11.88], [-7.69, -5.43, 11.88], [-7.69, -6.53, 13.42], [-9.23, -7.61, 13.42], [-15.38, -4.35, 14.96], [-7.69, -5.44, 14.96], [-7.69, -6.53, 16.5], [-9.23, -7.61, 16.5], [-6.15, 4.35, 18.03], [-7.69, -5.44, 18.03], [-7.7, -6.53, 19.57], [-9.23, -7.62, 19.57], [-6.16, 4.35, 21.11], [-7.7, -5.44, 21.11], [-7.71, -6.54, 22.66], [-9.26, -7.61, 22.63], [-0.08, -0.01, 24.16], [-7.73, -5.51, 24.21], [-3.15, -0.89, 35.92], [-8.47, 0.33, 35.55], [-7.41, 2.63, 33.7], [-6.6, -0.44, 33.22], [-8.6, 0.88, 31.24], [-1.63, -0.43, 30.83], [-6.73, 0.01, 28.79], [-2.88, -2.2, 28.46], [-1.71, -0.09, 26.45], [-7.48, 1.35, 26.05], [-6.22, 4.33, 35.92], [-5.39, 1.2, 35.55], [-13.56, -5.2, 33.7], [-3.52, 0.43, 33.22], [-5.53, 1.75, 31.24], [-13.93, -3.91, 30.83], [-3.6, 0.87, 28.88], [-5.89, 2.98, 28.43], [-13.9, -3.65, 26.25], [-4.12, 2.08, 26.09], [-12.38, -3.5, 35.92], [-11.54, -6.63, 35.55], [-10.49, -4.33, 33.7], [-9.67, -7.4, 33.22], [-11.68, -6.08, 31.24], [-10.86, -3.04, 30.83], [-9.71, -6.96, 28.86], [-12.06, -4.84, 28.42], [-10.9, -2.61, 26.22], [-10.28, -5.98, 26.13], [-9.3, -2.63, 35.92], [-8.47, -5.76, 35.55], [-7.41, -3.46, 33.7], [-12.75, -2.18, 33.22], [-8.6, -5.21, 31.24], [-7.78, -2.17, 30.83], [-6.65, -6.2, 28.74], [-9.02, -3.82, 28.55], [-7.81, -1.8, 26.29], [-7.53, -4.8, 26.29], [-6.22, -1.76, 35.92], [-5.39, -4.89, 35.55], [-4.34, -2.59, 33.7], [-9.67, -1.31, 33.22], [-5.53, -4.34, 31.24], [-4.71, -1.3, 30.83], [-9.78, -0.85, 28.68], [-5.97, -3.04, 28.54], [-4.82, -0.74, 26.43], [-4.53, -3.74, 26.1]], "largest_force_eV_per_A": 0.049}, "notes_on_the_results": {"warnings": ["Alone, the slab of SiC has states deep in its gap, as a face that isn't fully reconstructed does. Its bare levels, the dipole and the work may therefore be far from a real surface's."]}, "run_times": ["structure search with the learned potential PET-MAD and D3 (218 atoms): 760 s on 16 vCPUs (AMD EPYC).", "r²SCAN+rVV10 potentials and edges of a bulk crystal in our DFT code (2 atoms): 6 s on 16 vCPUs (Intel Xeon).", "HSE06 band edges of a bulk crystal in our DFT code (2 atoms): 8 s on 16 vCPUs (Intel Xeon).", "r²SCAN+rVV10 relaxation of a slab in our DFT code, 3 runs (50 to 218 atoms): 74 to 747 s each on 16 vCPUs (AMD EPYC).", "r²SCAN+rVV10 single point of a slab in our DFT code, 3 runs (50 to 218 atoms): 144 to 583 s each on 16 vCPUs (AMD EPYC, Intel Xeon)."]}